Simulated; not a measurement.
{"series": "Wet etching by HF₂⁻, with 4 further water molecules: Si(OH)₃ bound to another Si through O", "what_changes": "the group that leaves", "about": "These values are gathered from the members' own records, and the series may have further members that aren't given here. A pair of members is compared in the methods that have both. The methods disagree on it if two put it in opposite orders, each by more than any stated margin, and it's otherwise too close to tell if one is within that margin. Signs are counted likewise. A percentage is null where the mean size is within the margin. Agreement between methods doesn't show that they're right.", "quantities": [{"quantity": "the free-energy barrier at 25 °C, in kJ/mol, as the largest rise from the separate reactants, their complex or an intermediate", "methods_and_checks": ["Each cluster is a free molecule, whose name gives the bond that breaks after a dash, or as atoms 1 and 2 of its SMILES, and one step's rate isn't a film's etch rate. The functionals' values are def2-TZVPD single points by PySCF 2.15.1, in SMD water unless another continuum is named, on B3LYP-D4's structures, which a learned potential proposed, and with B3LYP-D4's vibrations. Any CCSD(T) is Psi4 1.11's DLPNO, with MP2's correction to the basis limit and ωB97M-V's solvation. The separate reactants are the cluster alone, and the etchant with its waters, each at 1 mol/L but for water, which is pure. Every method's barrier is along the path whose top is the lowest found by ωB97M-V, though it may start from a minimum beside that path, and every method's highest free energy is on that same path, which needn't be the lowest by the other methods. These calculations missed their check against measurements. ωB97M-V's barriers are 13 kJ/mol (17%) off on average for molecules in water, and order 49 of 53 clearly different pairs rightly, but its differences are about as far off as the measured ones are large. Against films' etch rates it's 27 kJ/mol (30%) off for Si, Ge and their compounds, and 44 (54%) too low for metals' oxides. It orders only 24 of 35 clear pairs of films rightly, and wrongly makes nitride faster than silica in dilute HF, and Ge slower than Si in H₂O₂."], "members": [{"member": "Si(OH)₃–OSiH₃", "note": "Associative.", "ωB97M-V": 59.3, "PBE0-D3(BJ)": 58.6, "r²SCAN-D4": 48.7, "LC-ωPBE-D3(BJ)": 66.3, "ωB97M-V in C-PCM": 59.2}, {"member": "Si(OH)₃–OSi(OH)₃", "note": "Associative.", "ωB97M-V": 42.8, "PBE0-D3(BJ)": 49.0, "r²SCAN-D4": 43.9, "LC-ωPBE-D3(BJ)": 48.4, "ωB97M-V in C-PCM": 43.8}], "agreement": {"margin": 4.0, "all methods": {"on_each_member's_sign": {"agree": 2, "disagree": 0}, "on_each_pair's_order": {"agree": 1, "disagree": 0}}, "PBE0-D3(BJ) against ωB97M-V": {"on_each_member's_sign": {"agree": 2, "disagree": 0}, "on_each_pair's_order": {"agree": 1, "disagree": 0}, "mean_difference": 2.75, "mean_absolute_difference_as_percent_of_the_mean_size": 6.8, "mean_absolute_difference_in_changes_between_members_as_percent_of_their_mean_size": 41.8}, "r²SCAN-D4 against ωB97M-V": {"on_each_member's_sign": {"agree": 2, "disagree": 0}, "on_each_pair's_order": {"agree": 1, "disagree": 0}, "mean_difference": -4.75, "mean_absolute_difference_as_percent_of_the_mean_size": 11.5, "mean_absolute_difference_in_changes_between_members_as_percent_of_their_mean_size": 70.9}, "LC-ωPBE-D3(BJ) against ωB97M-V": {"on_each_member's_sign": {"agree": 2, "disagree": 0}, "on_each_pair's_order": {"agree": 1, "disagree": 0}, "mean_difference": 6.3, "mean_absolute_difference_as_percent_of_the_mean_size": 12.3, "mean_absolute_difference_in_changes_between_members_as_percent_of_their_mean_size": 8.5}, "ωB97M-V in C-PCM against ωB97M-V": {"on_each_member's_sign": {"agree": 2, "disagree": 0}, "on_each_pair's_order": {"agree": 1, "disagree": 0}, "mean_difference": 0.45, "mean_absolute_difference_as_percent_of_the_mean_size": 1.1, "mean_absolute_difference_in_changes_between_members_as_percent_of_their_mean_size": 6.7}}}, {"quantity": "the path's highest free energy above the separate reactants at 25 °C, in kJ/mol", "methods_and_checks": ["Each cluster is a free molecule, whose name gives the bond that breaks after a dash, or as atoms 1 and 2 of its SMILES, and one step's rate isn't a film's etch rate. The functionals' values are def2-TZVPD single points by PySCF 2.15.1, in SMD water unless another continuum is named, on B3LYP-D4's structures, which a learned potential proposed, and with B3LYP-D4's vibrations. Any CCSD(T) is Psi4 1.11's DLPNO, with MP2's correction to the basis limit and ωB97M-V's solvation. The separate reactants are the cluster alone, and the etchant with its waters, each at 1 mol/L but for water, which is pure. Every method's barrier is along the path whose top is the lowest found by ωB97M-V, though it may start from a minimum beside that path, and every method's highest free energy is on that same path, which needn't be the lowest by the other methods. These calculations missed their check against measurements. ωB97M-V's barriers are 13 kJ/mol (17%) off on average for molecules in water, and order 49 of 53 clearly different pairs rightly, but its differences are about as far off as the measured ones are large. Against films' etch rates it's 27 kJ/mol (30%) off for Si, Ge and their compounds, and 44 (54%) too low for metals' oxides. It orders only 24 of 35 clear pairs of films rightly, and wrongly makes nitride faster than silica in dilute HF, and Ge slower than Si in H₂O₂."], "members": [{"member": "Si(OH)₃–OSiH₃", "ωB97M-V": 59.3, "PBE0-D3(BJ)": 58.6, "r²SCAN-D4": 48.7, "LC-ωPBE-D3(BJ)": 66.3, "ωB97M-V in C-PCM": 59.2}, {"member": "Si(OH)₃–OSi(OH)₃", "ωB97M-V": 42.1, "PBE0-D3(BJ)": 39.1, "r²SCAN-D4": 28.6, "LC-ωPBE-D3(BJ)": 48.4, "ωB97M-V in C-PCM": 35.2}], "agreement": {"margin": 4.0, "all methods": {"on_each_member's_sign": {"agree": 2, "disagree": 0}, "on_each_pair's_order": {"agree": 1, "disagree": 0}}, "PBE0-D3(BJ) against ωB97M-V": {"on_each_member's_sign": {"agree": 2, "disagree": 0}, "on_each_pair's_order": {"agree": 1, "disagree": 0}, "mean_difference": -1.85, "mean_absolute_difference_as_percent_of_the_mean_size": 3.6, "mean_absolute_difference_in_changes_between_members_as_percent_of_their_mean_size": 13.4}, "r²SCAN-D4 against ωB97M-V": {"on_each_member's_sign": {"agree": 2, "disagree": 0}, "on_each_pair's_order": {"agree": 1, "disagree": 0}, "mean_difference": -12.0, "mean_absolute_difference_as_percent_of_the_mean_size": 23.8, "mean_absolute_difference_in_changes_between_members_as_percent_of_their_mean_size": 16.9}, "LC-ωPBE-D3(BJ) against ωB97M-V": {"on_each_member's_sign": {"agree": 2, "disagree": 0}, "on_each_pair's_order": {"agree": 1, "disagree": 0}, "mean_difference": 6.65, "mean_absolute_difference_as_percent_of_the_mean_size": 13.1, "mean_absolute_difference_in_changes_between_members_as_percent_of_their_mean_size": 4.1}, "ωB97M-V in C-PCM against ωB97M-V": {"on_each_member's_sign": {"agree": 2, "disagree": 0}, "on_each_pair's_order": {"agree": 1, "disagree": 0}, "mean_difference": -3.5, "mean_absolute_difference_as_percent_of_the_mean_size": 6.9, "mean_absolute_difference_in_changes_between_members_as_percent_of_their_mean_size": 39.5}}}]}